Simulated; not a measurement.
{"reaction": "Rh(MeCp) + CH3CH2I → Rh(C2H5)(MeCp)I", "what": "Oxidative addition in the gas: the metal inserts into the C–I bond of CH3CH2I.", "abbreviations": {"MeCp": "methylcyclopentadienyl, C6H7"}, "about": "One reaction of two uncharged molecules in the gas. The first is a precursor for atomic layer or chemical vapour deposition, a fragment of one or the product of its earlier exchanges, and the other a co-reactant, etchant, by-product or radical that it may meet. Such reactions run where doses overlap, and are only analogues of those on a surface. The reaction was listed by rule, so the same pair may react faster in another way, and its molecules may never have been made. Each is taken as a monomer, though some, such as BH3 and many of Al's, dimerise. Formulas show which atoms are joined, and no multiple bonds.", "method": {"program": "PySCF 2.15.1, in Gaussian basis sets with density fitting. Elements beyond Kr have scalar-relativistic core potentials, and lighter ones no relativity.", "search": "The learned potential OrbMol-v2 searched each molecule's shapes, conformers and spins. It sought the path from random guesses with the bonds half made, and by drawing the free molecules together, and followed each saddle down on both sides. Isomers of one complex are taken to interconvert freely.", "structures": "The lowest few forms of each molecule and the lowest path's saddles were relaxed in ωB97X-D3(BJ), in def2-TZVP with def2-SVP on C and H. So were that path's intermediates, and the reactants' complex and the deepest one where the potential binds them by over 34 kJ/mol, in one whole spin. That functional also gave the harmonic vibrations (by finite differences), the dipoles, the Mayer bond orders and the Hirshfeld charges, whose free atoms are spherical, spin-restricted Hartree–Fock ones.", "energies": "Single points on those structures in def2-TZVPD, with no counterpoise correction. ωB97M-V is the main method, and each molecule has the spin that is lowest in it. Open shells are unrestricted, and so is a singlet saddle, pair's complex or molecule with a partly filled d shell, where ωB97X-D3(BJ) finds that lower. Those states were tested for stability only in that functional, from which the others start. The d⁰ molecules of Cr, Ru and Os were tested too, unless a doubt says otherwise, but are taken as open shells only where all four functionals prefer that by 8 kJ/mol or more, since exact exchange favours it. Other singlet molecules are restricted and untested. r²SCAN has no exact exchange, and usually puts barriers too low. Spin–orbit coupling is left out, but for the levels of free O, OH and halogen atoms, which are from separate first-order PBE0 runs in our DFT code.", "thermal_terms": "Ideal gases at 1 bar, of rigid rotors with unscaled harmonic vibrations, each in one conformer. The entropy of modes under about 100 cm⁻¹ is damped by Grimme's formula. All the methods share these terms.", "rates": "Transition-state theory from the free reactants over each saddle, with Eckart's tunnelling. That is in series with their meeting, as hard spheres 5 Å across, and with the products' parting, by detailed balance with such a meeting (or for a single product, with its falling apart at kT/h). They're forward rates, in the limit of high pressure, with any complex in a steady state. An error of 10 kJ/mol changes one eightfold at 300 °C. The shared entropies' error can be tenfold too, and isn't in the spread."}, "known_errors": ["Against measurements on small molecules, ωB97M-V missed three of our five marks. Its reaction enthalpies are off by 7 kJ/mol on average (8%) in 27 cases with no transition metal, which passed, and by 20 (24%) in 14 with one, which missed. Its 16 rates of abstraction are off threefold on average, which passed. Its 12 other rates are off twentyfold, and their changes between like cases by 106%, which missed. The worst are its only two of transition metals: Ti(NMe2)4 with NH3 is ten million times too slow, for no known reason, and Fe(CO)4 with H2, which changes spin, 20,000 times too fast. Its 20 activation energies are off by 7 kJ/mol (42%), which missed. In that order CCSD(T), which lacks that Ti case, is off by 6%, 16%, elevenfold, eightfold and 21%. Four more cases have no calculated rate. Nearly all the rates are of silanes and germanes, and none is of Mo, W, Ru, Rh or Ir, nor of an exchange between centres, a silylation, an addition to an oxo or a transfer of O.", "In 47 random cases with a rate, most of them small, a separate search from other random starts gave one over ten times higher in 1 (2%), by 300,000 times, and over ten times lower in 2.", "DFT refines only the potential's lowest saddle for a stage, unless that fails. "], "molecules": {"Rh(MeCp)": {"spin": "triplet", "other_spins_over_it_kJ_mol": {"singlet, as one determinant that mixes spins (⟨S²⟩ is 1.00 in ωB97M-V), so the pure spin's gap can be twice this": {"ωB97M-V": 26.9, "PW6B95-D3(BJ)": 24.5, "PBE0-D3(BJ)": 25.5, "r²SCAN-D4": 23.5}}, "charges_e": ["Rh +0.23"], "dipole_D": 1.52, "symmetry_number": 1}, "CH3CH2I": {"spin": "singlet", "reacting_bonds": ["C–I 2.13 Å, order 1.03"], "charges_e": ["C -0.08"], "dipole_D": 1.91, "symmetry_number": 1}, "Rh(C2H5)(MeCp)I": {"spin": "singlet", "reacting_bonds": ["Rh–C 2.03 Å, order 0.91", "Rh–I 2.62 Å, order 0.84"], "charges_e": ["Rh +0.32"], "dipole_D": 5.81, "symmetry_number": 1}}, "the_parted_bond_in_the_product": "C–I 3.30 Å, order 0.00", "reaction_enthalpy_at_298_K_kJ_mol": {"ωB97M-V": -252.2, "PW6B95-D3(BJ)": -260.1, "PBE0-D3(BJ)": -267.2, "r²SCAN-D4": -301.7, "range": "49.5 kJ/mol, 18% of their mean size", "signs": "agree"}, "of_which_zero_point_kJ_mol": 5.5, "reaction_entropy_at_298_K_J_mol_K": -201.8, "ωB97M-V_reaction_free_energy_at_1_bar_kJ_mol": {"100 °C": -176.3, "200 °C": -155.6, "300 °C": -134.9, "400 °C": -114.4}, "paths": [{"whole_spin": "singlet", "tries": 88, "path": "The lowest found. A lower one may exist.", "stages": [{"no_barrier": "On the potential the free reactants can fall together into the product with no barrier. ωB97X-D3(BJ) single points at 21 places on that approach, from +49 to -277 kJ/mol over those molecules in their lowest spins, show none over 4 kJ/mol, though one between two of them wouldn't show, and that functional and basis tend to bind more than ωB97M-V does."}]}, {"whole_spin": "triplet", "tries": 176, "path": "The lowest found. A lower one may exist.", "stages": [{"saddle_between": "the reactants' complex and the product, by descents in DFT", "imaginary_mode_cm-1": "220i", "enthalpy_over_the_free_reactants_at_298_K_kJ_mol": {"ωB97M-V": -45.7, "PW6B95-D3(BJ)": -59.4, "PBE0-D3(BJ)": -65.8, "r²SCAN-D4": -92.7, "range": "47.0 kJ/mol, 71% of their mean size", "signs": "agree"}, "of_which_zero_point_kJ_mol": -1.7, "entropy_at_298_K_J_mol_K": -169.4, "parting": ["C–I 2.27 Å, order 0.82"], "forming": ["Rh–C 2.40 Å, order 0.27", "Rh–I 2.62 Å, order 0.53"], "other_bonds_between_the_two": ["Rh–H 1.94 Å, order 0.14"], "charge_on_the_first_reactants_atoms_e": -0.06, "spin_on_them": 1.68, "structure_Å": "Rh 0.00 0.00 0.00; C -2.55 1.83 -1.20; H -3.08 0.91 -1.49; H -2.90 2.12 -0.20; H -2.84 2.62 -1.90; C -1.06 1.62 -1.21; C -0.34 0.75 -2.09; H -0.78 0.13 -2.87; C 1.06 0.87 -1.79; H 1.87 0.36 -2.31; C 1.20 1.81 -0.73; H 2.14 2.14 -0.29; C -0.11 2.27 -0.37; H -0.34 3.00 0.40; C 0.03 0.33 3.36; H -0.66 -0.06 4.12; H -0.40 1.24 2.93; H 0.98 0.59 3.86; C 0.29 -0.70 2.28; H 0.64 -1.67 2.65; H 1.09 -0.35 1.56; I -1.69 -1.40 1.42"}], "lowest_complexes_found": [{"what": "the reactants' complex", "enthalpy_over_the_free_reactants_at_298_K_kJ_mol": {"ωB97M-V": -88.5, "PW6B95-D3(BJ)": -93.6, "PBE0-D3(BJ)": -101.9, "r²SCAN-D4": -117.5, "range": "29.0 kJ/mol, 29% of their mean size", "signs": "agree"}, "entropy_at_298_K_J_mol_K": -148.4, "parting": ["C–I 2.14 Å, order 0.99"], "forming": ["Rh–C 3.78 Å, order 0.02", "Rh–I 2.59 Å, order 0.59"], "charge_on_the_first_reactants_atoms_e": -0.16, "spin_on_them": 1.88}]}], "rates": {"whole_spin": "singlet", "no_saddle": "The methods enter only by the reaction's free energy, so their agreement says nothing of the rate's error.", "°C": [100, 200, 300, 400], "log10_rate_constant_cm3_per_molecule_and_s": {"hard spheres": [-9.6, -9.6, -9.5, -9.5]}, "ωB97M-V_log10_chance_per_collision": [0.0, 0.0, 0.0, 0.0], "ωB97M-V_limited_at_300_°C_by": "the reactants' meeting, so this is only a ceiling, and the need to line up can make the real rate far lower"}, "doubts": ["A single product has to lose its energy in collisions, so at a reactor's low pressure the rate can be far lower, or the product may fall apart in another way.", "Only side-on paths were sought, and none by attack on the carbon's back or by radicals.", "Some of these results are doubtful; see the notes after them."], "notes_on_the_results": {"doubts": ["The rate is the singlet path's, which the reactants in their lowest spins can reach only by a change of spin. That crossing wasn't calculated, and can make it far slower.", "The triplet path, which the reactants enter with no crossing, gives a log10 rate constant of -11.1 at 300 °C in ωB97M-V, which is what would remain if they never crossed on the way in."]}, "run_times": ["search over shapes, conformers and spins, with the learned potential OrbMol-v2, 3 runs (8 to 22 atoms): 19 to 232 s each on 4 vCPUs (AMD EPYC).", "ωB97X-D3(BJ) relaxations and vibrations, and single points in four functionals, in PySCF (14 atoms): 1,414 s on 8 vCPUs (AMD EPYC).", "ωB97X-D3(BJ) relaxations and vibrations, and single points in four functionals, in PySCF (8 atoms): 100 s on 4 vCPUs (AMD EPYC).", "ωB97X-D3(BJ) relaxations and vibrations, and single points in four functionals, in PySCF (22 atoms): 3,633 s on 16 vCPUs (AMD EPYC).", "search for a reaction's path, with the learned potential OrbMol-v2, 3 runs (22 atoms): 707 to 738 s each on 16 vCPUs (AMD EPYC).", "ωB97X-D3(BJ) single points along a path, in PySCF (22 atoms): 1,554 s on 8 vCPUs (AMD EPYC).", "ωB97X-D3(BJ) saddle search and vibrations, and single points in four functionals, in PySCF (22 atoms): 7,314 s on 8 vCPUs (Intel Xeon).", "ωB97X-D3(BJ) relaxation of a complex, its vibrations, and single points in four functionals, in PySCF (22 atoms): 4,347 s on 8 vCPUs (AMD EPYC)."]}